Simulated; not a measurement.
{"formula": "Sr3LaP3", "space_group": "P2_13", "property": "Bader charges", "method": {"name": "r²SCAN+rVV10, with Bader's analysis of the density", "program": "our DFT code", "known_error": "In our tests on over 100 crystals, our DFT code's and VASP's mean charges of an element differed by 0.01 e in the median, and by about 0.3 e at most, in perchlorates, where our DFT code's match a calculation with all the electrons."}, "notes": ["A Bader charge is not an oxidation state: in a salt it's usually smaller, and in an alloy it also counts how the atoms share the space.", "Our own script averages the atoms' charges, and gives any maximum of the density on a bond between two like atoms of a non-metal or metalloid to those atoms.", "The remaining notes are on the crystal's structure and ground state.", "The gap in r²SCAN+rVV10 is typically 20 to 30% too narrow, by our tests."], "values": {"mean_charges_e": {"Sr": 1.39, "La": 1.61, "P": -1.92}, "mean_basin_volumes_Å3": {"Sr": 19.6, "La": 23.9, "P": 36.9}}, "structure": {"cell": {"a": 9.18}, "sites": [["Sr", "4a", 0.0658, 0.0658, 0.0658], ["Sr", "4a", 0.5692, 0.5692, 0.5692], ["Sr", "4a", 0.8138, 0.8138, 0.8138], ["La", "4a", 0.3126, 0.3126, 0.3126], ["P", "12b", 0.0079, 0.2505, 0.3783]], "relaxed_in": "r²SCAN+rVV10", "starting_structure": "a guess, made by putting other elements into another crystal's structure, and relaxing or resizing it with learned potentials"}, "ground_state": {"method": "r²SCAN+rVV10", "program": "our DFT code", "energy_above_hull_meV_per_atom": 7, "magnetic_order": "none"}, "notes_on_the_results": {"notes": ["The remaining notes are on the crystal's structure and ground state.", "The crystal lies 7 meV per atom above another structure of this formula, one from our own calculations in space group R3c."]}, "run_times": {"this_property": ["Our DFT code, r²SCAN+rVV10 single point with Bader charges (28 atoms, 54 k-points): 21 s on 16 vCPUs (AMD EPYC)."]}}